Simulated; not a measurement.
{"property": "wetting of a surface by a metal: the energies of its first pseudomorphic layers", "metal": "Mo", "substrate": "Ru(0001)", "series": ["Whole layers on Ru(0001), by the metal", "Whole layers of Mo, by the substrate"], "slab": "The slab was cut from the bulk crystal, and its lowest 2 atoms are held. Its cell has 8 atoms.", "method": "Plane-wave PAW DFT, with a dipole correction, a 18×18 k-mesh and 0.15 eV of Gaussian smearing, from which the energies are extrapolated to none. r²SCAN+rVV10 (cutoff 450 eV) chose the structures. PBEsol (420 eV), rev-vdW-DF2 (420 eV) and RPBE (420 eV) relaxed those again wherever they give a value, with no wider search. Each of these has its own lattice constant, with r²SCAN+rVV10's c/a. In the DFT code each final energy had a search for lower electronic states with collinear spins, which doesn't try every magnetic order. There is no spin–orbit, zero-point or thermal term, and no vibrations were calculated. The free atom is in each method's lowest state, which needn't be the real atom's.", "search": "Each layer has one atom in the face's smallest cell. It was relaxed from each deep hollow of the best stack so far. Each method then relaxed the best again from a shifted start with no symmetry, while the other places may be saddles. The buried layer began as the first, with its atom and the substrate's top one swapped. The face's smallest cell allows nothing with a longer period, such as a slightly denser or looser layer, a dislocation, a ripple, or an alloy or antiferromagnetic order within a layer, any of which could lie lower. The clean face is unreconstructed too, which favours wetting where the real one reconstructs.", "definitions": "A layer's energy is the best stack's with it less the best without it, for each atom, over the unstrained bulk metal. If the first is negative, a whole layer is lower than large islands on this bare surface, so the metal wets it in equilibrium. If it's positive, this pseudomorphic layer alone doesn't wet.", "known_errors": "This method missed our own mark against measurements. In r²SCAN+rVV10 the first layer's sign gave the observed growth in 29 of 35 pairs, and wrongly said 'wets' in 1 and 'does not wet' in 5, while guessing that metals alone are wetted gets 29. Most of the latter misses are cobalt's. Real growth needn't be in equilibrium, and no nitride or carbide was among those pairs. On twelve of their own faces, metals' layers, which should be zero, were within 0.04 eV of it (about 1% of their cohesive energies). The smallest cell can hold a layer that isn't stable. Growing a stack layer by layer can miss a lower one. ", "layers'_energies_over_the_bulk_metal_eV": {"layer 1": {"r²SCAN+rVV10": 0.22, "PBEsol": 0.17, "rev-vdW-DF2": 0.17, "RPBE": 0.22}, "layer 2": {"r²SCAN+rVV10": 0.38, "PBEsol": 0.34, "rev-vdW-DF2": 0.32, "RPBE": 0.32}, "layer 3": {"r²SCAN+rVV10": 0.45, "PBEsol": 0.42, "rev-vdW-DF2": 0.4, "RPBE": 0.39}}, "agreement_on_the_sign": {"layer 1": "all 4 methods agree", "layer 2": "all 4 methods agree", "layer 3": "all 4 methods agree"}, "first_layer's_change_of_the_surface_energy_J_per_m2": {"r²SCAN+rVV10": 0.56, "PBEsol": 0.43, "rev-vdW-DF2": 0.43, "RPBE": 0.54}, "first_layer's_binding_against_free_atoms_eV": {"r²SCAN+rVV10": 5.77, "PBEsol": 6.95, "rev-vdW-DF2": 6.59, "RPBE": 5.43}, "first_layer_buried_under_the_substrate's_top_layer_over_lying_on_it_eV": {"r²SCAN+rVV10": -0.28, "PBEsol": -0.26, "rev-vdW-DF2": -0.28, "RPBE": -0.33}, "free_atom's_unpaired_electrons": {"r²SCAN+rVV10": 6.0, "PBEsol": 6.0, "rev-vdW-DF2": 6.0, "RPBE": 6.0}, "bulk_metal_cohesive_energy_eV": {"r²SCAN+rVV10": 5.99, "PBEsol": 7.12, "rev-vdW-DF2": 6.76, "RPBE": 5.65}, "in_r²SCAN+rVV10": {"surface_cell_ang": [[2.697, 0.0], [1.348, 2.335]], "bulk_metal": "bcc, with a = 3.143 Å", "principal_strains_of_the_layers_percent": {"against its own bcc (110)": [5.1, -14.2], "against fcc (111) at the same volume per atom": [-3.7, -3.7]}, "clean_slab": {"work_function_eV": 5.11}, "with 1 layer": {"neighbours_beneath_from_the_first_layer_up": ["3 Ru at 2.65 Å, and straight above Ru at a depth of 4.32 Å"], "top_layer's_other_places_over_this_one_eV": {"3 Ru at 2.67 Å": 0.08}, "bader_charges_from_the_first_layer_up_e": [0.2], "Hirshfeld_moments_from_the_first_layer_up_muB": [0.0], "top_layer's_d_band_centre_within_-10_to_8_eV_of_the_Fermi_level_eV": -0.01, "work_function_eV": 5.18, "atoms_ang": ["Ru 0.000 0.000 2.000", "Ru 2.697 1.557 4.127", "Ru 0.000 0.001 6.240", "Ru 2.697 1.559 8.379", "Ru 0.000 0.003 10.516", "Ru 2.697 1.561 12.633", "Ru 0.000 0.005 14.737", "Ru 2.697 1.563 16.918", "Mo 4.045 2.343 19.059"]}, "with 2 layers": {"neighbours_beneath_from_the_first_layer_up": ["3 Ru at 2.70 Å, and straight above Ru at a depth of 4.35 Å", "1 Mo at 2.68 Å and 2 Mo at 2.98 Å"], "top_layer's_other_places_over_this_one_eV": {"1 Mo at 2.68 Å and 2 Mo at 2.98 Å": 0.05}, "bader_charges_from_the_first_layer_up_e": [0.27, -0.05], "Hirshfeld_moments_from_the_first_layer_up_muB": [0.0, 0.0], "top_layer's_d_band_centre_within_-10_to_8_eV_of_the_Fermi_level_eV": -0.01, "work_function_eV": 5.25, "atoms_ang": ["Ru 0.000 0.000 2.000", "Ru 2.697 1.557 4.127", "Ru 0.000 -0.001 6.241", "Ru 2.697 1.557 8.380", "Ru 0.000 -0.002 10.511", "Ru 2.697 1.553 12.635", "Ru 0.000 -0.008 14.750", "Ru 2.697 1.558 16.898", "Mo 4.045 2.333 19.103", "Mo 6.742 3.521 21.500"]}, "with 3 layers": {"neighbours_beneath_from_the_first_layer_up": ["1 Ru at 2.69 Å, 1 Ru at 2.70 Å and 1 Ru at 2.71 Å, and straight above Ru at a depth of 4.35 Å", "1 Mo at 2.77 Å, 1 Mo at 2.84 Å and 1 Mo at 3.23 Å", "1 Mo at 2.60 Å and 1 Mo at 2.89 Å"], "top_layer's_other_places_over_this_one_eV": {"2 Mo at 2.74 Å": 0.04}, "bader_charges_from_the_first_layer_up_e": [0.23, 0.04, -0.05], "Hirshfeld_moments_from_the_first_layer_up_muB": [0.0, 0.0, 0.0], "top_layer's_d_band_centre_within_-10_to_8_eV_of_the_Fermi_level_eV": -0.01, "work_function_eV": 5.3, "atoms_ang": ["Ru 0.000 0.000 2.000", "Ru 2.697 1.557 4.127", "Ru 0.001 -0.001 6.241", "Ru 2.699 1.556 8.380", "Ru 0.005 0.000 10.512", "Ru 2.700 1.556 12.636", "Ru 0.001 -0.002 14.749", "Ru 2.700 1.556 16.894", "Mo 4.072 2.340 19.101", "Mo 6.255 3.693 21.549", "Mo 9.712 4.472 23.916"]}, "with the buried layer": {"top_atoms_ang": ["Ru 2.697 1.558 12.630", "Ru 0.000 0.001 14.742", "Mo 2.697 1.558 17.042", "Ru 4.045 2.336 19.114"]}}, "run_times": ["r²SCAN+rVV10 relaxation of a bulk metal in the DFT code, 2 runs (1 to 2 atoms): 9 to 12 s each on 8 vCPUs (AMD EPYC).", "r²SCAN+rVV10 relaxation of a clean slab (8 atoms): 75 s on 16 vCPUs (AMD EPYC).", "r²SCAN+rVV10 relaxation of whole layers, with the search for lower states, in the DFT code, 9 runs (9 to 11 atoms): 138 to 223 s each on 8 vCPUs (AMD EPYC).", "r²SCAN+rVV10 relaxation of whole layers from a shifted start, with no symmetry, in the DFT code, 4 runs (9 to 11 atoms): 52 to 205 s each on 8 vCPUs (AMD EPYC).", "PBEsol relaxation of a bulk metal in the DFT code, 2 runs (1 to 2 atoms): 7 to 8 s each on 8 vCPUs (AMD EPYC).", "PBEsol relaxation of a clean slab (8 atoms): 5 s on 16 vCPUs (AMD EPYC).", "PBEsol relaxation of whole layers, with the search for lower states, in the DFT code, 4 runs (9 to 11 atoms): 76 to 222 s each on 8 vCPUs (AMD EPYC, Intel Xeon).", "PBEsol relaxation of whole layers from a shifted start, with no symmetry, in the DFT code, 4 runs (9 to 11 atoms): 43 to 151 s each on 8 vCPUs (AMD EPYC).", "rev-vdW-DF2 relaxation of a bulk metal in the DFT code, 2 runs (1 to 2 atoms): 7 to 9 s each on 8 vCPUs (AMD EPYC).", "rev-vdW-DF2 relaxation of a clean slab (8 atoms): 6 s on 16 vCPUs (AMD EPYC).", "rev-vdW-DF2 relaxation of whole layers, with the search for lower states, in the DFT code, 4 runs (9 to 11 atoms): 83 to 154 s each on 8 vCPUs (AMD EPYC).", "rev-vdW-DF2 relaxation of whole layers from a shifted start, with no symmetry, in the DFT code, 4 runs (9 to 11 atoms): 42 to 86 s each on 8 vCPUs (AMD EPYC).", "RPBE relaxation of a bulk metal in the DFT code, 2 runs (1 to 2 atoms): 7 to 8 s each on 8 vCPUs (AMD EPYC).", "RPBE relaxation of a clean slab (8 atoms): 5 s on 16 vCPUs (AMD EPYC).", "RPBE relaxation of whole layers, with the search for lower states, in the DFT code, 4 runs (9 to 11 atoms): 58 to 140 s each on 8 vCPUs (AMD EPYC).", "RPBE relaxation of whole layers from a shifted start, with no symmetry, in the DFT code, 4 runs (9 to 11 atoms): 37 to 96 s each on 8 vCPUs (AMD EPYC).", "r²SCAN+rVV10 single point of a clean slab, with the search for lower states, in the DFT code (8 atoms): 68 s on 16 vCPUs (AMD EPYC).", "r²SCAN+rVV10 states of a free atom in the DFT code (1 atoms): 25 s on 8 vCPUs (AMD EPYC).", "PBEsol single point of a clean slab, with the search for lower states, in the DFT code (8 atoms): 31 s on 16 vCPUs (AMD EPYC).", "PBEsol states of a free atom in the DFT code (1 atoms): 10 s on 8 vCPUs (AMD EPYC).", "rev-vdW-DF2 single point of a clean slab, with the search for lower states, in the DFT code (8 atoms): 32 s on 16 vCPUs (AMD EPYC).", "rev-vdW-DF2 states of a free atom in the DFT code (1 atoms): 18 s on 8 vCPUs (AMD EPYC).", "RPBE single point of a clean slab, with the search for lower states, in the DFT code (8 atoms): 35 s on 16 vCPUs (AMD EPYC).", "RPBE states of a free atom in the DFT code (1 atoms): 9 s on 8 vCPUs (AMD EPYC)."]}